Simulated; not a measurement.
{"subject": "Segregation of Al to the Σ9 (221)[1-10] symmetric tilt boundary of Mo (bcc)", "series": ["Guests at the Σ9 (221)[1-10] symmetric tilt boundary of Mo (bcc), in which the guest changes", "Al at the grain boundaries of Mo (bcc), in which the boundary changes", "Al at the Σ9 (221)[1-10] symmetric tilt boundary of bcc metals, in which the host changes"], "method": "Plane-wave PAW r²SCAN, at a cutoff of 450 eV, with no spin–orbit coupling, zero-point energy or entropy. The periodic cell has 144 sites and one guest for every 0.89 nm² of the boundary, 9.5 Å from its images. Its size is fixed, and its second boundary, whose atoms are held, is 12.9 Å away. The learned potential PET-MAD proposed forms at the boundary from 30 starts. r²SCAN relaxed 7 of those forms, mostly the likeliest to be lowest. The perfect crystal, in a cell of 128 sites, was searched likewise. The starts had the guest both on sites and in holes, and an atom that it replaces goes to the perfect crystal. A guest beside a vacancy wasn't tried, and a large one may lie lower there. Relaxations ran to 0.015 eV/Å, looser than the program's default, on 4 k-points with a Gaussian smearing of 0.25 eV. Each energy is a single point on 26 k-points, at a smearing of 0.15 eV, with a search for lower electronic states, extrapolated to no smearing. In those the program solves a few k-points and interpolates to the rest, which isn't its default, and the search's trials take a coarser mesh. The other cells' meshes are about as dense. The other methods are such single points on r²SCAN's lowest structures, scaled to their own volume of Mo: PBEsol (300 eV, lengths × 0.9932) and RPBE (300 eV, lengths × 1.008). Neighbours are an element's atoms up to 1.25 times as far as its nearest. A segregation energy is a form's energy less that of the guest's lowest form in the perfect crystal, so a negative one means that the boundary binds it. Whether the guest would dissolve or precipitate isn't tested.", "known_errors": "In our tests on 14 cases in metals, twice the area moved the lowest segregation energy by 0.04 eV on average (6% of the mean size, and at most 0.20 eV), and the change in the work of separation by 0.05 eV on average (5% of the mean size, and at most 0.39 eV). Harder searches on other potentials found a form over 0.05 eV lower, in the bulk or at the boundary, in none of 40 random cases, and on the faces in 1 of 40.", "lab_check": "This sort missed its lab check, of segregation energies in metals. Differences between guests' enthalpies in one metal were off by 0.43 eV, or 139% of their measured size. The median of three of our higher-energy boundaries stood for a polycrystal. Ours is the lowest site's energy at 0 K, while a measurement is made hot, and averages over many sites.", "clean_boundary": {"method": "r²SCAN", "crystal": "bcc", "sigma": 9, "disorientation_deg": 38.94, "energy_J_m2": 2.258, "excess_volume_A": 0.25, "work_of_separation_J_m2": 4.32, "roomiest_hole_radius_A": 2.11, "roomiest_hole_radius_in_the_bulk_A": 1.76, "repeat_in_coincidence_cells": 1, "found_by": "A search of 2,427 trials on interatomic potentials, ranked by the learned PET-MAD, varied the grains' slide, the boundary's number of atoms and its repeat, at the crystal's composition. r²SCAN relaxed the lowest candidates, and this is the lowest of those that ended soundly, or the simplest that ties with it. Another form lies within 3% of its energy."}, "in_the_perfect_crystal": [{"form": "in place of Mo", "r²SCAN": {"site_without_the_guest": {"neighbours": "14 Mo at a mean 2.91 Å", "Voronoi_volume_A3": 15.6}, "guest_to_neighbours_A": {"Mo": [2.76, 2.76, 2.76, 2.76, 2.76, 2.76, 2.76, 2.76, 3.11, 3.11, 3.11, 3.11, 3.11, 3.11]}, "guest_Voronoi_volume_A3": 15.9, "largest_move_of_the_host_A": 0.04, "guest_Bader_charge_e": 1.03}}], "at_the_boundary": [{"form": "in place of Mo, 0.5 Å from the plane (the tightest site)", "such_places_per_nm2": 3.36, "r²SCAN": {"site_without_the_guest": {"neighbours": "10 Mo at a mean 2.74 Å", "Voronoi_volume_A3": 14.9}, "guest_to_neighbours_A": {"Mo": [2.45, 2.49, 2.57, 2.71, 2.73, 2.73, 2.85, 2.85, 2.87, 2.87, 3.04]}, "guest_Voronoi_volume_A3": 14.7, "largest_move_of_the_host_A": 0.09, "guest_Bader_charge_e": 1.23, "segregation_energy_eV": -0.6}}, {"form": "in place of Mo, 2.3 Å from the plane", "such_places_per_nm2": 3.36, "r²SCAN": {"site_without_the_guest": {"neighbours": "13 Mo at a mean 2.91 Å", "Voronoi_volume_A3": 16.4}, "guest_to_neighbours_A": {"Mo": [2.74, 2.76, 2.76, 2.79, 2.8, 2.8, 2.81, 2.84, 2.84, 3.13, 3.16, 3.17, 3.17, 3.26]}, "guest_Voronoi_volume_A3": 16.5, "largest_move_of_the_host_A": 0.06, "guest_Bader_charge_e": 1.09, "segregation_energy_eV": -0.29}}, {"form": "in place of Mo, 0.8 Å from the plane", "such_places_per_nm2": 3.36, "r²SCAN": {"site_without_the_guest": {"neighbours": "11 Mo at a mean 2.83 Å", "Voronoi_volume_A3": 16.2}, "guest_to_neighbours_A": {"Mo": [2.57, 2.59, 2.67, 2.79, 2.79, 2.82, 2.89, 2.94, 2.94, 3.03, 3.03]}, "guest_Voronoi_volume_A3": 16.3, "largest_move_of_the_host_A": 0.08, "guest_Bader_charge_e": 0.95, "segregation_energy_eV": -0.23}}, {"form": "in place of Mo, 1.0 Å from the plane (the roomiest site)", "such_places_per_nm2": 3.36, "r²SCAN": {"site_without_the_guest": {"neighbours": "13 Mo at a mean 3.01 Å", "Voronoi_volume_A3": 18.6}, "guest_to_neighbours_A": {"Mo": [2.77, 2.78, 2.81, 2.81, 2.98, 2.98, 3.0, 3.02, 3.05, 3.2, 3.29, 3.37, 3.37]}, "guest_Voronoi_volume_A3": 19.0, "largest_move_of_the_host_A": 0.05, "guest_Bader_charge_e": 0.83, "segregation_energy_eV": -0.19}}, {"form": "in place of Mo, 2.7 Å from the plane", "such_places_per_nm2": 3.36, "r²SCAN": {"site_without_the_guest": {"neighbours": "13 Mo at a mean 2.90 Å", "Voronoi_volume_A3": 16.6}, "guest_to_neighbours_A": {"Mo": [2.74, 2.75, 2.75, 2.77, 2.77, 2.77, 2.82, 2.92, 2.92, 2.98, 3.16, 3.17, 3.17]}, "guest_Voronoi_volume_A3": 16.7, "largest_move_of_the_host_A": 0.08, "guest_Bader_charge_e": 1.04, "segregation_energy_eV": -0.17}}, {"form": "interstitial, 0.7 Å from the plane", "such_places_per_nm2": 3.36, "r²SCAN": {"nearest_site_of_the_clean_cell_A": 1.75, "guest_to_neighbours_A": {"Mo": [2.38, 2.44, 2.52, 2.7, 2.7, 2.78, 2.8, 2.8, 2.82, 2.82]}, "guest_Voronoi_volume_A3": 14.0, "largest_move_of_the_host_A": 0.63, "guest_Bader_charge_e": 1.34, "segregation_energy_eV": -0.15}}], "lowest_form": {"segregation_energy_eV": {"r²SCAN": -0.6, "PBEsol": -0.43, "RPBE": -0.48}, "agreement": "The methods agree on the sign. In r²SCAN, PBEsol and RPBE the boundary binds the guest. They span 0.17 eV, or 28% of the largest."}, "cohesion": {"method": "The cell is parted at the weakest cut that was found for the clean boundary (others may be as weak) by 13 Å of vacuum, with a dipole correction, and relaxed. The change in the work of separation is the guest's energy on the faces less that in its lowest form at the boundary (Rice and Wang's measure), so a positive one strengthens it and a negative one embrittles it. This is ideal brittle parting, with no plasticity, and it matters only as far as the guest gathers there. r²SCAN relaxed 3 of the potential's forms on the faces. Some places that would also draw an added Mo atom out of the perfect crystal aren't counted for an added guest.", "lab_check": "This sort passed its lab check, of the sign of a guest's effect on cohesion in metals. Most of those measurements are loose, and the size of the change is unchecked.", "with_the_guest_in_its_lowest_form_on_or_just_under_either_face": {"form": "in place of Mo, in the outermost plane of a face", "r²SCAN": {"site_without_the_guest": {"neighbours": "6 Mo at a mean 2.73 Å"}, "guest_to_neighbours_A": {"Mo": [2.62, 2.76, 2.78, 2.78, 2.97, 2.97, 3.0]}, "largest_move_of_the_host_A": 0.1, "guest_Bader_charge_e": 0.47, "change_in_work_function_eV": 0.14, "segregation_energy_eV": -1.0}, "change_in_work_of_separation_eV_per_guest": {"r²SCAN": -0.4, "PBEsol": -0.65, "RPBE": -0.43}, "at_this_coverage": {"r²SCAN": {"J_m2": -0.07, "percent_of_the_clean_work": -1.7}}, "agreement": "The methods agree on the sign. In r²SCAN, PBEsol and RPBE it lowers the work of separation of the boundary. They span 0.25 eV, or 38% of the largest."}, "with_the_guest_left_where_that_cut_finds_it": "the same form"}, "structure": {"about": "The lowest form at the boundary, relaxed in r²SCAN, in Å, from the guest outwards. The boundary is normal to z.", "cell": [[6.684, 6.684, 0.0], [-6.684, 6.684, 0.0], [0.0, 0.0, 25.712]], "atoms": "Al 0.00 0.00 0.00; Mo 0.00 0.68 -2.35; Mo 0.00 0.87 2.33; Mo 0.00 -2.23 1.28; Mo 0.00 -2.38 -1.29; Mo -2.24 1.56 0.05; Mo 2.24 1.56 0.05; Mo -2.19 -0.92 -1.59; Mo 2.19 -0.92 -1.59; Mo -2.19 -0.69 1.72; Mo 2.19 -0.69 1.72; Mo 0.00 3.01 0.42; Mo 2.22 2.11 -2.71; Mo -2.22 2.11 -2.71; Mo 0.00 -1.60 -3.78; Mo 0.00 -1.41 3.86; Mo 2.22 2.31 2.73; Mo -2.22 2.31 2.73; Mo 2.26 -3.62 0.42; Mo -2.26 -3.62 0.42; Mo -4.45 0.04 0.02; Mo 4.45 0.04 0.02; Mo 0.00 3.60 -3.20; Mo -2.23 -0.13 -4.29; Mo 2.23 -0.13 -4.29; Mo 2.23 0.09 4.35; Mo -2.23 0.09 4.35; Mo 2.24 -2.89 3.29; Mo -2.24 -2.89 3.29; Mo -2.23 -3.09 -3.21; Mo 2.23 -3.09 -3.21; Mo -2.24 4.30 -1.29; Mo 2.25 4.29 -1.29; Mo 0.00 1.37 -4.83; Mo 0.00 3.80 3.29; Mo -4.46 0.69 -2.31; Mo 4.46 0.69 -2.31; Mo 4.46 0.87 2.33; Mo -4.46 0.87 2.33; Mo 0.00 1.58 4.88; Mo 0.00 -5.13 0.03; Mo 4.47 -2.21 1.28; Mo 2.21 4.47 1.28; Mo 0.00 -4.37 2.74; Mo 0.00 -4.57 -2.72; Mo 0.00 5.76 -1.61; Mo 4.44 -1.41 3.85; Mo -4.45 -1.41 3.84; Mo -4.45 -1.61 -3.77; Mo 4.45 -1.61 -3.77; Mo 0.00 5.98 1.76; Mo -2.22 2.84 -5.34; Mo 0.00 -0.87 -6.39; Mo 2.22 2.84 -5.34; Mo 0.00 -0.64 6.46; Mo 0.00 -3.62 5.40; Mo 0.00 -3.84 -5.34; Mo 2.22 3.06 5.40; Mo -2.23 3.06 5.40; Mo 2.23 -2.13 5.92; Mo -2.23 -2.13 5.93; Mo -2.23 -2.35 -5.87; Mo 2.23 -2.35 -5.87; Mo -4.45 1.37 -4.82; Mo 4.46 1.37 -4.82; Mo 4.46 1.58 4.87; Mo -4.46 1.58 4.87; Mo 0.00 4.34 -5.86; Mo -2.23 0.62 -6.92; Mo 2.23 0.62 -6.92; Mo -2.23 0.84 6.98; Mo 2.23 0.84 6.98; Mo 0.00 4.55 5.92; Mo 0.00 2.11 -7.45; Mo 0.00 6.55 -4.29; Mo -4.45 -0.87 -6.39; Mo 4.46 -0.87 -6.39; Mo 0.00 2.34 7.51; Mo 4.45 -0.64 6.46; Mo -4.45 -0.64 6.46; Mo 0.00 -6.61 4.36; Mo 0.00 -2.87 8.02; Mo 0.00 -3.09 -7.97; Mo -2.23 -1.60 -8.49; Mo 2.23 -1.60 -8.49; Mo -4.45 2.11 -7.44; Mo 4.46 2.11 -7.44; Mo 2.23 -4.35 7.50; Mo -2.23 -4.35 7.50; Mo 2.23 -1.37 8.57; Mo -2.23 -1.37 8.57; Mo 0.00 -0.10 -9.00; Mo -2.23 3.59 -7.97; Mo 2.23 3.59 -7.97; Mo 0.00 0.11 9.07; Mo 0.00 -5.84 6.98; Mo -2.23 3.82 8.02; Mo 2.23 3.82 8.02; Mo 0.00 -6.06 -6.92; Mo 0.00 5.08 -8.49; Mo -2.23 1.37 -9.56; Mo 2.23 1.37 -9.56; Mo 2.23 1.59 9.65; Mo -2.23 1.59 9.65; Mo -4.45 -0.10 -9.00; Mo 4.46 -0.10 -9.00; Mo 0.00 5.32 8.56; Mo 4.45 0.11 9.08; Mo -4.46 0.11 9.08; Mo 0.00 2.85 -10.11; Mo 0.00 3.08 10.12; Mo 0.00 -2.18 10.54; Mo 0.00 -2.39 -10.53; Mo 0.00 -5.09 9.64; Mo 0.00 -5.31 -9.56; Mo 2.23 -3.61 10.12; Mo -2.23 -3.61 10.12; Mo -2.23 -3.83 -10.12; Mo 2.23 -3.83 -10.12; Mo 2.23 -0.82 -11.09; Mo -2.23 -0.82 -11.09; Mo -2.23 -0.56 11.25; Mo 2.23 -0.56 11.25; Mo -2.23 4.30 -10.53; Mo 2.23 4.30 -10.53; Mo 0.00 0.91 11.56; Mo 0.00 0.69 -11.58; Mo -4.46 -2.18 10.54; Mo 4.46 -2.18 10.54; Mo -4.46 0.91 11.56; Mo 4.46 0.91 11.56; Mo -4.46 0.69 -11.58; Mo 4.46 0.69 -11.58; Mo 0.00 5.86 -11.09; Mo -2.23 2.10 -12.40; Mo 2.23 2.10 -12.40; Mo 0.00 6.12 11.25; Mo 0.00 -1.56 -12.84; Mo 0.00 -4.59 -12.40; Mo 0.00 3.61 -12.82; Mo -2.23 -3.07 -12.82; Mo 2.23 -3.07 -12.82; Mo -4.46 -1.56 -12.84; Mo 4.46 -1.56 -12.84"}, "run_times": ["relaxations with the learned potential PET-MAD, which propose the guest's sites, 3 runs (128 to 144 atoms): 96 to 201 s each on 16 vCPUs (AMD EPYC).", "r²SCAN relaxation, 14 runs (128 to 145 atoms): 158 to 1,381 s each on 8 vCPUs (AMD EPYC, AMD EPYC 9755, Intel Xeon).", "r²SCAN single point, with a search for lower electronic states, in the DFT code, 10 runs (128 to 145 atoms): 340 to 3,561 s each on 16 vCPUs (AMD EPYC, Intel Xeon).", "r²SCAN single point, with a search for lower electronic states, in the DFT code, 2 runs (128 to 144 atoms): 37 to 61 s each on one H200.", "PBEsol stresses of the perfect crystal, for its lattice, in the DFT code (1 atoms): 5 s on 16 vCPUs (AMD EPYC).", "PBEsol single point, with a search for lower electronic states, in the DFT code, 4 runs (128 to 144 atoms): 144 to 687 s each on 16 vCPUs (AMD EPYC, Intel Xeon).", "RPBE stresses of the perfect crystal, for its lattice, in the DFT code (1 atoms): 4 s on 16 vCPUs (AMD EPYC).", "RPBE single point, with a search for lower electronic states, in the DFT code, 3 runs (128 to 144 atoms): 100 to 508 s each on 16 vCPUs (AMD EPYC, Intel Xeon).", "PBEsol single point, with a search for lower electronic states, in the DFT code, 2 runs (144 atoms): 23 to 28 s each on one H200.", "RPBE single point, with a search for lower electronic states, in the DFT code, 2 runs (144 atoms): 20 to 29 s each on one H200.", "r²SCAN relaxation, in which at least one calculation stopped for want of memory: 480 s on 8 vCPUs (AMD EPYC).", "r²SCAN relaxation (144 atoms): 19 s on one H200.", "r²SCAN relaxation, 4 runs (144 atoms): 467 to 1,474 s each on 16 vCPUs (AMD EPYC, Intel Xeon).", "RPBE single point, with a search for lower electronic states, in the DFT code (144 atoms): 32 s on one H100."]}